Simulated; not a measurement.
{"formula": "Ba4Zn3F14", "space_group": "P-62m", "property": "infrared spectrum", "method": {"name": "r²SCAN, from the harmonic vibrations at Γ and the Born charges", "program": "dft", "known_error": "In our tests of r²SCAN on 200 measured infrared and Raman lines of 41 crystals, half of the frequencies were within 1.6% and nine in ten within 7%, soft ones worst, but no intensity was compared with a measurement."}, "notes": ["By symmetry, the optical modes are 6A1′ + 7E″, seen in Raman spectra alone; 7A2″, seen in infrared spectra alone; 13E′, seen in both Raman and infrared spectra; and 3A1″ + 4A2′, seen in neither.", "Only a few kinds of bond are examined in naming a mode's motion, so it may also stretch others.", "The lines are at their harmonic, transverse frequencies. Stability away from Γ wasn't calculated. Intensities are areas, averaged over directions and for a mole of the formula as it's written. A relative one has the largest as 100, and is null where symmetry forbids the line. Brackets give the direction of the field that is absorbed. Only the main shares of the kinetic energy are given.", "The remaining notes are on the crystal's structure and ground state.", "The gap of a halide in r²SCAN is typically 25 to 35% too narrow, by our tests."], "caution": "Some of these results are doubtful; see the notes after them.", "values": {"infrared_active_lines": 20, "strongest_line_cm-1": 179, "its_intensity_km_per_mol": 849, "total_intensity_km_per_mol": 4612, "highest_polar_longitudinal_frequency_cm-1": 471, "lines": [{"frequency_cm-1": 38, "symmetry": "A1″", "relative_intensity": null, "raman_active": false, "kinetic_energy": "Ba 64%, F 36%"}, {"frequency_cm-1": 77, "symmetry": "A2″ (∥ c)", "relative_intensity": 11, "raman_active": false, "kinetic_energy": "Ba 89%"}, {"frequency_cm-1": 81, "symmetry": "E″", "relative_intensity": null, "raman_active": true, "kinetic_energy": "Ba 87%"}, {"frequency_cm-1": 82, "symmetry": "E′ (⊥ c)", "relative_intensity": 26, "raman_active": true, "kinetic_energy": "F 40%, Zn 38%, Ba 22%"}, {"frequency_cm-1": 85, "symmetry": "A1″", "relative_intensity": null, "raman_active": false, "kinetic_energy": "F 64%, Ba 36%"}, {"frequency_cm-1": 89, "symmetry": "A2″ (∥ c)", "relative_intensity": 9, "raman_active": false, "kinetic_energy": "F 55%, Ba 26%, Zn 18%"}, {"frequency_cm-1": 94, "symmetry": "E′ (⊥ c)", "relative_intensity": 20, "raman_active": true, "kinetic_energy": "Ba 35%, Zn 33%, F 32%"}, {"frequency_cm-1": 113, "symmetry": "E′ (⊥ c)", "relative_intensity": 20, "raman_active": true, "kinetic_energy": "Ba 61%, F 29%"}, {"frequency_cm-1": 117, "symmetry": "A1′", "relative_intensity": null, "raman_active": true, "kinetic_energy": "Zn 78%, F 17%"}, {"frequency_cm-1": 117, "symmetry": "A2′", "relative_intensity": null, "raman_active": false, "kinetic_energy": "F 96%"}, {"frequency_cm-1": 130, "symmetry": "E′ (⊥ c)", "relative_intensity": 12, "raman_active": true, "kinetic_energy": "Ba 83%"}, {"frequency_cm-1": 135, "symmetry": "E″", "relative_intensity": null, "raman_active": true, "kinetic_energy": "Zn 69%, F 30%"}, {"frequency_cm-1": 161, "symmetry": "E′ (⊥ c)", "relative_intensity": 11, "raman_active": true, "kinetic_energy": "F 55%, Zn 25%, Ba 20%"}, {"frequency_cm-1": 164, "symmetry": "E″", "relative_intensity": null, "raman_active": true, "kinetic_energy": "F 92%"}, {"frequency_cm-1": 168, "symmetry": "A1′", "relative_intensity": null, "raman_active": true, "kinetic_energy": "Ba 81%, F 16%"}, {"frequency_cm-1": 173, "symmetry": "A2′", "relative_intensity": null, "raman_active": false, "kinetic_energy": "F 78%, Zn 22%"}, {"frequency_cm-1": 175, "symmetry": "A2″ (∥ c)", "relative_intensity": 9, "raman_active": false, "kinetic_energy": "F 85%"}, {"frequency_cm-1": 177, "symmetry": "E″", "relative_intensity": null, "raman_active": true, "kinetic_energy": "F 99%"}, {"frequency_cm-1": 179, "symmetry": "E′ (⊥ c)", "relative_intensity": 100, "raman_active": true, "kinetic_energy": "F 77%"}, {"frequency_cm-1": 189, "symmetry": "A1′", "relative_intensity": null, "raman_active": true, "kinetic_energy": "F 83%"}, {"frequency_cm-1": 215, "symmetry": "A2″ (∥ c)", "relative_intensity": 4, "raman_active": false, "kinetic_energy": "F 75%, Zn 21%"}, {"frequency_cm-1": 215, "symmetry": "E′ (⊥ c)", "relative_intensity": 20, "raman_active": true, "kinetic_energy": "F 68%, Zn 26%"}, {"frequency_cm-1": 218, "symmetry": "E″", "relative_intensity": null, "raman_active": true, "kinetic_energy": "F 100%"}, {"frequency_cm-1": 226, "symmetry": "A2″ (∥ c)", "relative_intensity": 72, "raman_active": false, "kinetic_energy": "F 81%, Ba 16%"}, {"frequency_cm-1": 228, "symmetry": "E′ (⊥ c)", "relative_intensity": 9, "raman_active": true, "kinetic_energy": "F 94%"}, {"frequency_cm-1": 232, "symmetry": "A1″", "relative_intensity": null, "raman_active": false, "kinetic_energy": "F 100%"}, {"frequency_cm-1": 249, "symmetry": "A2′", "relative_intensity": null, "raman_active": false, "kinetic_energy": "F 64%, Zn 36%"}, {"frequency_cm-1": 251, "symmetry": "E″", "relative_intensity": null, "raman_active": true, "kinetic_energy": "F 94%"}, {"frequency_cm-1": 264, "symmetry": "E′ (⊥ c)", "relative_intensity": 45, "raman_active": true, "kinetic_energy": "F 93%"}, {"frequency_cm-1": 288, "symmetry": "E′ (⊥ c)", "relative_intensity": 0, "raman_active": true, "kinetic_energy": "F 100%", "motion": "stretches Zn–F"}, {"frequency_cm-1": 297, "symmetry": "A2′", "relative_intensity": null, "raman_active": false, "kinetic_energy": "F 62%, Zn 38%"}, {"frequency_cm-1": 298, "symmetry": "A2″ (∥ c)", "relative_intensity": 0, "raman_active": false, "kinetic_energy": "F 95%"}, {"frequency_cm-1": 305, "symmetry": "A1′", "relative_intensity": null, "raman_active": true, "kinetic_energy": "F 94%"}, {"frequency_cm-1": 353, "symmetry": "E′ (⊥ c)", "relative_intensity": 91, "raman_active": true, "kinetic_energy": "F 83%, Zn 17%", "motion": "stretches Zn–F"}, {"frequency_cm-1": 386, "symmetry": "E′ (⊥ c)", "relative_intensity": 0, "raman_active": true, "kinetic_energy": "F 94%", "motion": "stretches Zn–F"}, {"frequency_cm-1": 394, "symmetry": "A1′", "relative_intensity": null, "raman_active": true, "kinetic_energy": "F 94%", "motion": "stretches Zn–F"}, {"frequency_cm-1": 397, "symmetry": "E″", "relative_intensity": null, "raman_active": true, "kinetic_energy": "F 72%, Zn 28%", "motion": "stretches Zn–F"}, {"frequency_cm-1": 404, "symmetry": "A2″ (∥ c)", "relative_intensity": 72, "raman_active": false, "kinetic_energy": "F 71%, Zn 29%", "motion": "stretches Zn–F"}, {"frequency_cm-1": 447, "symmetry": "A1′", "relative_intensity": null, "raman_active": true, "kinetic_energy": "F 96%", "motion": "stretches Zn–F"}, {"frequency_cm-1": 456, "symmetry": "E′ (⊥ c)", "relative_intensity": 12, "raman_active": true, "kinetic_energy": "F 98%", "motion": "stretches Zn–F"}]}, "structure": {"cell": {"a": 7.09, "c": 7.428}, "sites": [["Ba", "2c", "1/3", "2/3", 0], ["Ba", "2e", 0, 0, 0.2431], ["Zn", "3g", 0.4729, 0, 0.5], ["F", "2d", "1/3", "2/3", 0.5], ["F", "3f", 0.73, 0, 0], ["F", "3g", 0.7503, 0, 0.5], ["F", "6i", 0.3947, 0, 0.2477]], "relaxed_in": "r²SCAN", "starting_structure": "a guess, made by putting other elements into another crystal's structure, and relaxing or resizing it with learned potentials"}, "ground_state": {"method": "r²SCAN", "program": "dft", "energy_above_hull_meV_per_atom": 16, "magnetic_order": "none"}, "notes_on_the_results": {"notes": ["The second strongest line, at 353 cm⁻¹, is 91% as strong as the strongest, so a small error could make them change places.", "The Born charges, as means over directions and each element's atoms, are 2.64 for Ba, 2.21 for Zn and −1.23 for F. A line's dipole needn't follow from the mean Born charges, since their principal values run from −1.63 to −0.77 for F."]}, "run_times": {"this_property": ["r²SCAN DFPT Γ-point phonons, permittivity and Born charges with their ground state (21 atoms, 48 k-points, further k-points of its own for the field's response): 54 s on 16 vCPUs (AMD EPYC)."]}}